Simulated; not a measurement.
{"property": "segregation of a dopant, solute or vacancy to a planar fault", "host": "InAs", "host_structure": "zinc-blende", "fault": "coherent twin boundary on (1 1 1)", "guest": "N on a site of As, neutral", "series": ["Guests on sites of As at the coherent twin boundary on (1 1 1) in zinc-blende InAs"], "definition": "A segregation energy is that of the cell with the guest at a site, less that with it at the reference, 8.4 Å from the fault's middle. A negative one means that the fault binds the guest. The twin is a rotated one, which keeps the crystal's polarity. The record is for this charge alone, which needn't be the stable one.", "method": "r²SCAN, with plane waves and PAW, in a fixed periodic cell of 240 sites, in which the faults lie 18 Å apart and the guest 15.0 Å from its images. The learned potential PET-MAD, which knows no charge, relaxed 20 starts, with the guest or its neighbours pushed off each site. r²SCAN relaxed every atom, from each ideal site, shaken and without symmetry. The plane waves faded out smoothly about a cutoff of 510 eV, with Gaussian smearing of 0.01 eV, and energies are taken to zero width. The k-mesh was 2×2×1, shifted off Γ. The DFT code's search for lower electronic states ran on each final structure, and included magnetic ones. HSE06 and PBEsol repeated the main sites as single points on r²SCAN's structures, at 480 and 480 eV. The structures were scaled by 0.996 for PBEsol, which brings the pure host to that functional's own volume. There is no spin–orbit coupling, and no vibration or temperature. Neighbours are listed out to 3.23 Å, or to 1.22 times the nearest one's distance if that is more.", "known_errors": "No segregation energy has been checked against a measurement. Wider or longer cells moved ten guests' energies by 0.003 eV (3%) on average, and at most by 0.019. A search with about three times the starts, and harder shakes, changed one of 32 cases drawn at random by over 0.01 eV: an interstitial H, by 0.08. None of those guests had a lone pair.", "segregation_energy_on_the_site_nearest_the_fault's_middle_eV": {"r2SCAN": -0.006, "HSE06": -0.014, "PBEsol": -0.011}, "agreement": "A method is within 0.01 of zero, so the sign is unsure. They span 0.008, or 77% of their mean size.", "sites": [{"height_ang": 1.33, "segregation_energy_eV": {"r2SCAN": -0.006, "HSE06": -0.014, "PBEsol": -0.011}, "r2SCAN": {"without_the_guest": {"stacking": "hexagonal", "neighbours_ang": "3 In at 2.645, 1 In at 2.654", "bader_charge_e": -0.85}, "neighbours_ang": "4 In at 2.259", "move_off_the_site_ang": 0.0, "bader_charge_e": -1.44, "gap_on_a_mesh_that_misses_the_band_edges_eV": 1.02}}, {"height_ang": -2.21, "segregation_energy_eV": {"r2SCAN": 0.006, "HSE06": 0.005, "PBEsol": 0.006}, "r2SCAN": {"without_the_guest": {"stacking": "cubic", "neighbours_ang": "4 In at 2.647", "bader_charge_e": -0.85}, "neighbours_ang": "1 In at 2.255, 3 In at 2.260", "move_off_the_site_ang": 0.01, "bader_charge_e": -1.44, "gap_on_a_mesh_that_misses_the_band_edges_eV": 1.01}}, {"height_ang": 4.85, "segregation_energy_eV": {"r2SCAN": 0.002}, "r2SCAN": {"without_the_guest": {"stacking": "cubic", "neighbours_ang": "4 In at 2.645", "bader_charge_e": -0.84}, "neighbours_ang": "1 In at 2.255, 3 In at 2.261", "move_off_the_site_ang": 0.0, "bader_charge_e": -1.44, "gap_on_a_mesh_that_misses_the_band_edges_eV": 1.01}}, {"height_ang": -5.74, "segregation_energy_eV": {"r2SCAN": -0.001}, "r2SCAN": {"without_the_guest": {"stacking": "cubic", "neighbours_ang": "4 In at 2.645", "bader_charge_e": -0.84}, "neighbours_ang": "4 In at 2.259", "move_off_the_site_ang": 0.0, "bader_charge_e": -1.44, "gap_on_a_mesh_that_misses_the_band_edges_eV": 1.0}}, {"height_ang": 8.38, "role": "the reference", "stands_at_eV": 0.0, "r2SCAN": {"without_the_guest": {"stacking": "cubic", "neighbours_ang": "4 In at 2.645", "bader_charge_e": -0.84}, "neighbours_ang": "3 In at 2.259, 1 In at 2.261", "move_off_the_site_ang": 0.0, "bader_charge_e": -1.44, "gap_on_a_mesh_that_misses_the_band_edges_eV": 1.0}}], "change_in_the_fault's_energy_for_each_percent_of_those_sites_mJ_per_m2": {"about": "It's an estimate for dilute guests spread at random, with no segregation. One part sums the energies on the 3 atomic planes of As nearest the fault, and is uncertain by about 0.1, from the reference alone. The other is from the clean fault's energies in the DFT code under biaxial strains of ±2%, as each per cent changes the lattice by −0.196%, taken as alike along all axes.", "r2SCAN": -0.3, "its_parts": {"from_the_sites": 0.0, "from_the_lattice": -0.4}}, "relaxation_volume_at_the_reference_from_the_cell's_pressure_r2SCAN_ang3": -33.5, "clean_fault_r2SCAN": {"energy_mJ_per_m2": 13.7, "expansion_along_the_normal_ang": 0.008, "volume_for_each_site_ang3": 28.51}, "perfect_crystal_r2SCAN": {"space_group": "F-43m (216)", "unstrained_cell_to_which_the_indices_refer": {"a_ang": 6.109, "b_ang": 6.109, "c_ang": 6.109, "alpha": 90.0, "beta": 90.0, "gamma": 90.0}, "bulk_modulus_at_fixed_shape_and_sites_GPa": 57, "unstrained_gap_eV": 0.09}, "structures_r2SCAN": {"about": "The atoms are those nearest the guest, in Å from it, with z along the fault's normal.", "cell_ang": [[12.959, -7.482, 0.0], [0.0, 14.964, 0.0], [0.0, 0.0, 35.287]], "at_a_height_of_1.33_ang": ["N 0.000 0.000 0.000", "In 1.846 1.066 0.744", "In 0.000 -2.132 0.744", "In -1.847 1.067 0.744", "In 0.000 0.001 -2.261", "As 2.102 1.214 3.416", "As 0.000 -2.427 3.416", "As -2.102 1.214 3.416", "As 0.000 -2.428 -3.422", "As 2.103 1.214 -3.423", "As -2.103 1.214 -3.423", "As 4.207 -0.007 0.009", "As -2.110 -3.640 0.009", "As 2.098 3.648 0.009", "As 2.110 -3.641 0.009", "As -4.207 -0.007 0.009", "As -2.098 3.648 0.009"], "at_the_reference": ["N 0.000 0.000 0.000", "In 0.000 0.000 -2.256", "In 1.847 1.066 0.749", "In 0.000 -2.133 0.748", "In -1.847 1.067 0.749", "As -2.097 -1.211 -3.422", "As 2.102 1.214 3.419", "As 2.098 -1.211 -3.422", "As 0.000 -2.428 3.419", "As 0.000 2.422 -3.423", "As -2.102 1.213 3.419", "As -2.103 -3.645 0.005", "As 2.106 3.644 0.004", "As 4.209 0.002 0.004", "As 2.103 -3.646 0.005", "As -4.209 0.001 0.005", "As -2.106 3.645 0.004"]}, "run_times": ["r²SCAN relaxation of the perfect crystal, in the DFT code (2 atoms): 10 s on 8 vCPUs (AMD EPYC).", "r²SCAN relaxation of a fault, with single points of it and of the perfect crystal, in the DFT code (20 atoms): 141 s on 16 vCPUs (AMD EPYC).", "a search of a guest's sites and forms on the learned potential PET-MAD (240 atoms): 113 s on 16 vCPUs (AMD EPYC).", "r²SCAN runs of the wide cell without a guest, in the DFT code, 2 runs (240 atoms): 172 to 528 s each on 16 vCPUs (AMD EPYC, AMD EPYC 9755).", "r²SCAN relaxation and single point of a guest at one site, in the DFT code, 3 runs (240 atoms): 50 to 51 s each on one H100.", "r²SCAN relaxation and single point of a guest at one site, in the DFT code, 2 runs (240 atoms): 1,528 to 1,700 s each on 32 vCPUs (AMD EPYC 9755).", "HSE06 single points on r²SCAN's structures, in the DFT code (240 atoms): 229 s on one H100.", "PBEsol search for the perfect crystal's volume, in the DFT code (2 atoms): 4 s on 8 vCPUs (AMD EPYC).", "PBEsol single points on r²SCAN's structures, in the DFT code, 3 runs (240 atoms): 26 s each on one H100."]}